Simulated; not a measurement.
{"formula": "Fr2SnTeS2", "space_group": "C2/m", "property": "orbital make-up of the electronic states", "method": {"name": "r²SCAN+rVV10, with Löwdin's projections of the states", "program": "our DFT code", "known_error": "In our tests on 61 crystals, our DFT code and VASP agreed within 0.05 eV on a centre and 1 point on a share nine times in ten, but another choice of orbitals often changes a share by 10 to 60% of itself, and typically moves a centre by 0.1 eV, or by 0.3 for an early metal's d and 0.7 for a metal's p."}, "notes": ["Our DFT code projects the states on free atoms' orbitals, made orthogonal by Löwdin's method, and our own script averages over energy, so counts and shares are approximate.", "A shell's centre is the mean energy of the middle 80% of its filled states, over all its element's atoms, and its marks are the means around their 10% and 90% points. Its count includes its share of the bonds, so a formally empty shell has one too.", "Energies are from the valence-band top, and states are counted down to −17 eV. A shell may have gaps between its marks, so its centre is a mean and needn't be a level. Weight in a distant band can pull a mark far out, and the centre too.", "The shares of the highest filled and the lowest empty state are means over any states that are degenerate with them. Those within 0.3 eV can differ, since a flatter band nearby can outweigh that state.", "The rest of the states lies in shells that aren't named, such as most elements' outer s, or in no orbital, as between the atoms. Most metals' empty p shells aren't projected on, so their neighbours' counts and shares take in part of that weight.", "These states are calculated without spin–orbit coupling, which would split Sn 5p and Te 5p.", "The remaining notes are on the crystal's structure and ground state.", "Nearly all the compounds of Fr from which the hull is built are copies of like elements' compounds, so a missing competing phase is likelier than usual.", "The gap in r²SCAN+rVV10 is typically 20 to 30% too narrow, by our tests."], "values": {"filled_shells": {"Sn 5s": {"electrons_per_atom": 1.2, "centre_eV": -7.96, "lower_mark_eV": -13.2, "upper_mark_eV": -5.5}, "Sn 5p": {"electrons_per_atom": 2.1, "centre_eV": null, "lower_mark_eV": null, "upper_mark_eV": -2.0}, "Te 5s": {"electrons_per_atom": 1.8, "centre_eV": -9.76, "lower_mark_eV": -10.2, "upper_mark_eV": -5.9}, "Te 5p": {"electrons_per_atom": 4.8, "centre_eV": -0.87, "lower_mark_eV": -3.5, "upper_mark_eV": -0.2}, "S 3p": {"electrons_per_atom": 4.9, "centre_eV": -1.9, "lower_mark_eV": -4.8, "upper_mark_eV": -0.8}}, "shares_within_0.3_eV_of_the_valence_band_top_percent": {"Te 5p": 81, "S 3p": 12, "Sn 5p": 1, "the rest": 5}, "shares_within_0.3_eV_of_the_conduction_band_bottom_percent": {"Sn 5s": 29, "S 3p": 26, "Te 5p": 21, "Te 5s": 2, "Sn 5p": 2, "the rest": 19}, "shares_of_the_highest_filled_state_percent": {"Te 5p": 91, "S 3p": 5, "Sn 5p": 1, "the rest": 4}, "shares_of_the_lowest_empty_state_percent": {"Sn 5s": 20, "S 3p": 18, "Te 5p": 17, "Te 5s": 6, "the rest": 39}}, "structure": {"cell": {"a": 14.587, "b": 7.615, "c": 10.678, "beta": 125.03}, "sites": [["Fr", "4i", 0.071, 0, 0.3546], ["Fr", "4i", 0.2691, 0, 0.1435], ["Sn", "4i", 0.3837, 0, 0.8144], ["Te", "4i", 0.4028, 0, 0.5792], ["S", "4g", 0, 0.2618, 0], ["S", "4i", 0.2061, 0, 0.7679]], "relaxed_in": "r²SCAN+rVV10", "starting_structure": "a guess, made by putting other elements into another crystal's structure, with its cell estimated from like compounds, by learned potentials and a fit to DFT's volumes"}, "ground_state": {"method": "r²SCAN+rVV10", "program": "our DFT code", "energy_above_hull_meV_per_atom": 0, "magnetic_order": "none"}, "notes_on_the_results": {"notes": ["Part of Sn 5p lies far down, among the s bands, which pull its lower mark down to −12.2 eV, and can pull its centre too, which comes out at −5.05 eV, so neither is given as a value."]}, "run_times": {"this_property": ["Our DFT code, r²SCAN+rVV10 single point with density of states (12 atoms, 4×4×4 k-mesh, 9×9×9 k-mesh for the density of states): 2.2 min on 16 vCPUs (Intel Xeon)."]}}